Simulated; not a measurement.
{"formula": "ZnCm6Si2S14", "space_group": "P3", "property": "effective masses", "method": {"name": "r²SCAN without spin–orbit coupling or phonons, as the bare bands' conductivity masses, averaged over each edge's carriers at 300 K", "program": "The DFT code and BoltzTraP2 26.3.1"}, "notes": ["A carrier's mass is the harmonic mean over directions.", "The distance to the next band is the least at one k-point, among the states within 0.1 eV of the edge.", "A density-of-states mass is that of one band with both spins which would hold as many carriers.", "The moments are held in their order, which a real crystal may have lost at 300 K. Another order, even of nearly the same energy, can halve or double a heavy mass.", "In reality an actinide's 5f bands are much changed by spin–orbit coupling and by correlation, which are left out, so the figures for any edge that is made of them are only a rough guide.", "Coordinates of k are in the reciprocal axes of the conventional cell.", "The remaining notes are on the crystal's structure and ground state.", "Nearly all the compounds of Cm from which the hull is built are copies of like elements' compounds, so a missing competing phase is likelier than usual.", "The gap in r²SCAN is typically 20 to 30% too narrow, by our tests.", "With spin–orbit coupling a gap in r²SCAN is usually too narrow, so it needn't be nearer the real one than the gap without.", "r²SCAN can choose the wrong magnetic order, or give one to a crystal that really has none."], "caution": "Some of these results are doubtful; see the notes after them.", "structure": {"cell": {"a": 10.046, "c": 5.705}, "sites": [["Zn", "1a", 0, 0, 0.0002], ["Cm", "3d", 0.126, 0.356, 0.2449], ["Cm", "3d", 0.3574, 0.2302, 0.7409], ["Si", "1b", "1/3", "2/3", 0.6602], ["Si", "1c", "2/3", "1/3", 0.1524], ["S", "1b", "1/3", "2/3", 0.027], ["S", "1c", "2/3", "1/3", 0.52], ["S", "3d", 0.0887, 0.2458, 0.7759], ["S", "3d", 0.11, 0.5866, 0.515], ["S", "3d", 0.2472, 0.1603, 0.2553], ["S", "3d", 0.5235, 0.1098, 0.0089]], "relaxed_in": "r²SCAN", "starting_structure": "a guess, made by putting other elements into another crystal's structure, with its cell estimated from like compounds, by learned potentials and a fit to DFT's volumes"}, "values": {"electron_mass_mₑ": 1.4, "electron_masses_by_direction_mₑ": {"in the ab plane": 1.7, "along c": 1.1}, "electron_density_of_states_mass_mₑ": 1.6, "effective_density_of_conduction_states_at_300_K_per_cm3": 5.1e+19, "conduction_bottom_at": "near k = (0.64, −0.32, 0.01)", "distance_to_the_next_conduction_band_of_its_spin_eV": 0.18, "distance_to_the_conduction_bottom_of_the_other_spin_eV": 0.02, "hole_mass_mₑ": 3.7, "hole_masses_by_direction_mₑ": {"in the ab plane": 4.6, "along c": 2.6}, "hole_density_of_states_mass_mₑ": 6.1, "effective_density_of_valence_states_at_300_K_per_cm3": 3.8e+20, "valence_top_at": "M", "distance_to_the_next_valence_band_of_its_spin_eV": 0.0, "distance_to_the_valence_top_of_the_other_spin_eV": 0.02}, "ground_state": {"method": "r²SCAN", "program": "dft", "energy_above_hull_meV_per_atom": 0, "magnetic_order": "ferrimagnetic", "kind_of_order_is_decided_in_this_method": false}, "notes_on_the_results": {"notes": ["HSE06 puts the valence top at Γ, so the holes' masses may differ from these.", "The remaining notes are on the crystal's structure and ground state.", "The magnetic order is undecided, since the lowest states are too close to rank with confidence. Its opposed Cm moments are equal, as in an antiferromagnet, and it counts as ferrimagnetic only because no symmetry relates their sites."], "on_the_method": {"known_error": "We have no test on magnets or on bands as narrow as its holes', whose masses depend strongly on the functional, and whose real carriers often hop as small polarons."}}, "run_times": {"this_property": ["r²SCAN single point with band energies, 9 runs (23 atoms, 112 k-points, spin-polarised): from 1.7 min (bands at 28 k-points) to 13 min (bands at 160 k-points) on 16 vCPUs (Intel Xeon), summing to 51 min.", "BoltzTraP2, band interpolation and Boltzmann transport (23 atoms, 26 bands, 423 irreducible k-points): 27 s on 4 vCPUs (AMD EPYC).", "Together these used 14 vCPU-hours."]}}